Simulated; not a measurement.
{"material": "P6₃/mmc MoS₂(0001) on Pnma BaCu₂Se₂(100)", "family": "junctions of semiconductors and insulators", "design": {"substrate": "BaCu2Se2", "film": "MoS2", "fit": 1}, "method": "One abrupt interface between two stoichiometric slabs in vacuum, at 0 K, with the film strained to the substrate. Indices are on the axes of each space group's standard setting. Each crystal was relaxed beforehand in r²SCAN+rVV10 in VASP. The learned potential PET-MAD ranked its faces and endings, and with D3 chose the arrangement, and but for magnetic metals and some other magnets set the film's thinning and inner displacements and each slab's far face, which DFT holds as they are. r²SCAN+rVV10 in our DFT code (PAW, 480 eV, dipole correction) relaxed up to 6 Å on each side of the interface, and the same atoms of each slab alone, for up to three pairs of endings. The values are those of the pair with the highest work of separation less the cost of its two cuts, which is the potential's less what the bare slabs gain in DFT. Band edges are those of the unstrained bulk crystals in HSE06, plus any spin–orbit shift from r²SCAN in VASP, lined up by the atoms' potentials in each slab's middle, and followed to the interface along any field there.", "check_against_measurements": {"summary": "The valence offsets were compared with published measurements on 103 pairs, whatever face was measured, and the conduction offsets on 40, many of them derived from measured gaps. They were 0.91 and 0.93 eV off (root mean square). Half of the valence offsets were within 0.38 eV, but 19 missed by over 1 eV, and the worst by 3.9 eV. Sorted afterwards, those with a face that is said to be made neutral by a partly filled plane, or with a warning of a field, did no better than predicting no change, and those with a gap of over 6 eV were about 1.2 eV off. The work and the dipole are unchecked. About a fifth of the library was added after this comparison: most of its magnets, ordered alloys and semimetals, every crystal of over 24 atoms, and those with Pr, Nd or a noble gas.", "properties": {"valence offset": {"bar": "missed, with a mean error in a change of 0.92 eV, against a bar of 0.35 and 1.76 for predicting no change", "least_change_taken_as_resolved": "0.95 eV"}, "conduction offset": {"bar": "missed, with a mean error in a change of 0.70 eV, against a bar of 0.35 and 1.42 for predicting no change", "least_change_taken_as_resolved": "0.95 eV"}}}, "warnings": ["Nothing tests how far the two crystals would react in time, or whether this interface could be grown. Other faces, endings or oxygen contents can give very different values."], "caution": "Some of these results are doubtful; see the notes after them.", "substrate": {"formula": "BaCu2Se2", "space_group": "Pnma", "lattice_lengths_A": [9.511, 4.175, 10.752], "face": "(100)", "cells_in_the_ending": 1, "outer_planes_before_relaxing": "Cu₂, Se at 0.5 Å, Se at 0.9 Å, Cu₂ at 1.4 Å", "on_the_relaxed_bare_face": "each element's outermost atom lies at a depth of 0.0 Å for Cu, 0.1 Å for Se and 2.7 Å for Ba", "hse06_gap_eV": 1.69, "r2scan_rvv10_gap_without_spin_orbit_coupling_eV": 1.0, "spin_orbit_coupling_included": true, "bare_ionisation_energy_eV": 5.47, "bare_electron_affinity_eV": 3.78}, "film": {"formula": "MoS2", "space_group": "P6_3/mmc", "lattice_lengths_A": [3.175, 3.175, 12.402], "face": "(0001)", "cells_in_the_ending": 1, "outer_planes_before_relaxing": "S, Mo at 1.6 Å", "on_the_relaxed_bare_face": "each element's outermost atom lies at a depth of 0.0 Å for S and 1.5 Å for Mo", "note": "The lattice lengths are the unstrained crystal's, and the bare levels the strained film's.", "hse06_gap_eV": 1.45, "r2scan_rvv10_gap_without_spin_orbit_coupling_eV": 1.01, "spin_orbit_coupling_included": true, "bare_ionisation_energy_eV": 5.79, "bare_electron_affinity_eV": 4.35}, "fit": "10 cells of MoS₂(0001) on 2 of BaCu₂Se₂(100), with [5-4-10] along [010], in 89.8 Å² and 220 atoms; the film is strained by +5.0% and −2.0% in the plane and −0.2% along its normal", "values": {"valence_offset_eV": -0.31, "conduction_offset_eV": -0.55, "work_of_separation_J_per_m2": 0.55, "shortest_distance_across_A": 2.22, "interface_dipole_eV": 0.02, "alignment": "staggered (type II), with the lower conduction edge in MoS₂ and the higher valence edge in BaCu₂Se₂"}, "standard_errors": {"work_of_separation_J_per_m2": 0.01, "valence_offset_eV": 0.18, "conduction_offset_eV": 0.18, "interface_dipole_eV": 1.01, "shortest_distance_across_A": 0.45}, "definitions": {"valence_offset_eV": "The film's valence edge less the substrate's.", "conduction_offset_eV": "The film's conduction edge less the substrate's.", "work_of_separation_J_per_m2": "The energy to part the interface into two relaxed slabs, with the film still strained.", "shortest_distance_across_A": "The shortest distance between an atom of the substrate and one of the film.", "interface_dipole_eV": "How far joining raises the film's levels against the substrate's, from where a common vacuum level puts them.", "standard_errors": "Rough allowances for tied endings, a field in a slab, charge in r²SCAN's bands or a semimetal's gap on the k-mesh. They aren't statistical, and leave out the method's own error."}, "search": ["the learned potential PET-MAD, with D3's dispersion, relaxed 48 placings of 3 pairs of endings, and has a work of separation of 0.60 J/m² for this one", "BaCu₂Se₂ ends, before relaxing and in one cell of its face, in Cu₂, Se at 0.5 Å, Se at 0.9 Å, Cu₂ at 1.4 Å", "MoS₂ ends, before relaxing and in one cell of its face, in S, Mo at 1.6 Å"], "other_endings": ["in the same DFT with BaCu₂Se₂ ending in Ba, Se at 0.8 Å, Cu₂ at 1.7 Å, Se at 2.1 Å (the cut goes through a plane of Ba₂, and leaves it partly filled, with Ba), which ranks 0.07 J/m² behind: valence offset −0.66 eV, conduction offset −0.91 eV, dipole +2.04 eV and work of separation 0.52 J/m², with a bare ionisation energy of 3.09 eV for BaCu₂Se₂ and S–Ba nearest across (its joined cell's furthest atom, of Cu, moved 0.83 Å; less sure, for a field in a slab and next to no gap in the joined cell)", "in the same DFT with BaCu₂Se₂ ending in Se, Ba₂ at 0.9 Å, Se at 1.7 Å, Cu₂ at 2.6 Å, which ranks 0.12 J/m² behind: valence offset −0.88 eV, conduction offset −1.12 eV, dipole +0.97 eV and work of separation 0.42 J/m², with a bare ionisation energy of 3.94 eV for BaCu₂Se₂ and S–Se nearest across (its joined cell's furthest atom, of Se, moved 0.27 Å; less sure, for a field in a slab)", "another pair of endings ties with the first, in this ranking or in the potential's alone, so its values could have come first"], "bonding": "shortest distance across 2.22 Å (S–Cu, the film's atom first); contacts within 1.17 times their covalent radii and 0.7 Å of both atoms' shortest: S–Cu 3.3 per nm² at 2.22–2.33 Å", "structure": {"cell_A": [[-8.351, 0.0, 0.0], [-4.175, -10.752, 0.0], [0.0, 0.0, 60.48]], "symbols": "Se Ba Ba Se Cu Cu Se Se Cu Cu Se Ba Ba Se Cu Cu Se Se Cu Cu Se Ba Ba Se Cu Cu Se Se Cu Cu Se Ba Ba Se Cu Cu Se Se Cu Cu Se Ba Ba Se Cu Cu Se Se Cu Cu Se Ba Ba Se Cu Cu Se Se Cu Cu Se Ba Ba Se Cu Cu Se Se Cu Cu Se Ba Ba Se Cu Cu Se Se Cu Cu Se Ba Ba Se Cu Cu Se Se Cu Cu Se Ba Ba Se Cu Cu Se Se Cu Cu S Mo S S Mo S S Mo S S Mo S S Mo S S Mo S S Mo S S Mo S S Mo S S Mo S S Mo S S Mo S S Mo S S Mo S S Mo S S Mo S S Mo S S Mo S S Mo S S Mo S S Mo S S Mo S S Mo S S Mo S S Mo S S Mo S S Mo S S Mo S S Mo S S Mo S S Mo S S Mo S S Mo S S Mo S S Mo S S Mo S S Mo S S Mo S S Mo S S Mo S", "substrate_atoms": 100, "positions_from_the_learned_potential_A": [[-5.22, -5.78, 6.93], [-7.31, -3.66, 7.76], [-5.22, -8.7, 8.04], [-7.31, -0.39, 8.49], [-5.23, -5.8, 9.35], [-5.22, -1.18, 9.56], [-7.31, -7.18, 10.06], [-5.22, -3.53, 10.38], [-7.31, -9.63, 10.64], [-7.31, -4.86, 10.95], [-5.22, -10.36, 11.66], [-7.31, -1.91, 12.47], [-5.22, -7.28, 12.63], [-7.31, -4.96, 13.41], [-5.22, -10.29, 14.19], [-5.22, -4.18, 14.4], [-7.31, -8.93, 14.72], [-5.22, -1.82, 15.13], [-7.31, -6.57, 15.45], [-7.31, -0.47, 15.67], [-5.22, -5.8, 16.44], [-7.31, -3.47, 17.22], [-5.22, -8.85, 17.39], [-7.31, -0.42, 18.17], [-5.22, -5.84, 18.94], [-5.22, -1.2, 19.16], [-7.31, -7.2, 19.48], [-5.22, -3.55, 19.89], [-7.31, -9.55, 20.2], [-7.31, -4.91, 20.42], [-5.22, -10.33, 21.2], [-7.31, -1.91, 21.98], [-5.22, -7.28, 22.14], [-7.31, -4.96, 22.92], [-5.22, -10.29, 23.7], [-5.22, -4.18, 23.91], [-7.31, -8.93, 24.23], [-5.22, -1.82, 24.64], [-7.31, -6.62, 24.91], [-7.31, -0.5, 25.06], [-5.23, -5.84, 25.82], [-7.31, -3.49, 26.68], [-5.22, -8.91, 26.85], [-7.32, -0.36, 28.14], [-5.26, -6.02, 28.34], [-5.23, -1.39, 28.63], [-7.3, -7.34, 28.84], [-5.2, -3.73, 29.14], [-7.04, -9.55, 29.77], [-7.32, -4.96, 29.51], [-9.4, -5.78, 6.93], [-3.13, -3.66, 7.76], [-9.4, -8.7, 8.04], [-3.13, -0.39, 8.49], [-9.41, -5.8, 9.35], [-1.04, -1.18, 9.56], [-3.13, -7.18, 10.06], [-9.39, -3.53, 10.38], [-11.48, -9.63, 10.64], [-3.14, -4.86, 10.95], [-9.4, -10.36, 11.66], [-3.13, -1.91, 12.47], [-9.39, -7.28, 12.63], [-3.13, -4.96, 13.41], [-9.39, -10.29, 14.19], [-9.39, -4.18, 14.4], [-11.48, -8.93, 14.72], [-1.04, -1.82, 15.13], [-3.13, -6.57, 15.45], [-3.13, -0.47, 15.67], [-9.39, -5.8, 16.44], [-3.13, -3.47, 17.22], [-9.39, -8.85, 17.39], [-3.13, -0.42, 18.17], [-9.39, -5.84, 18.94], [-1.04, -1.2, 19.16], [-3.13, -7.2, 19.48], [-9.39, -3.55, 19.89], [-11.48, -9.55, 20.2], [-3.13, -4.91, 20.42], [-9.39, -10.33, 21.2], [-3.13, -1.91, 21.98], [-9.39, -7.28, 22.14], [-3.13, -4.96, 22.92], [-9.39, -10.29, 23.7], [-9.39, -4.18, 23.91], [-11.48, -8.93, 24.23], [-1.04, -1.82, 24.64], [-3.13, -6.61, 24.93], [-3.14, -0.48, 25.23], [-9.38, -5.84, 25.85], [-3.13, -3.57, 26.69], [-9.4, -8.91, 26.91], [-3.14, -0.44, 27.96], [-9.37, -5.99, 28.38], [-1.05, -1.39, 28.6], [-3.14, -7.22, 28.71], [-9.43, -3.7, 29.2], [-11.71, -9.33, 29.78], [-3.16, -5.02, 29.76], [-4.68, -2.09, 53.55], [-5.8, -3.54, 52.01], [-4.68, -2.09, 50.47], [-5.79, -3.55, 47.41], [-4.68, -2.1, 45.87], [-5.79, -3.55, 44.32], [-4.69, -2.1, 41.22], [-5.8, -3.55, 39.67], [-4.69, -2.1, 38.13], [-5.8, -3.55, 35.18], [-4.7, -2.11, 33.6], [-5.84, -3.55, 32.13], [-11.36, -10.69, 53.55], [-8.3, -1.39, 52.01], [-11.36, -10.69, 50.47], [-8.3, -1.4, 47.41], [-11.36, -10.7, 45.87], [-8.3, -1.4, 44.32], [-11.37, -10.7, 41.22], [-8.31, -1.4, 39.67], [-11.37, -10.7, 38.13], [-8.34, -1.39, 35.13], [-11.38, -10.74, 33.56], [-8.32, -1.45, 32.03], [-1.76, -1.02, 53.55], [-2.87, -2.47, 52.01], [-1.76, -1.02, 50.47], [-2.87, -2.47, 47.41], [-1.76, -1.02, 45.87], [-2.87, -2.47, 44.32], [-1.77, -1.02, 41.22], [-2.88, -2.47, 39.67], [-1.77, -1.02, 38.13], [-2.88, -2.47, 35.13], [-1.78, -1.04, 33.55], [-2.9, -2.5, 32.04], [-10.94, -7.47, 53.55], [-3.71, -8.92, 52.01], [-10.95, -7.47, 50.47], [-3.71, -8.92, 47.41], [-10.94, -7.47, 45.87], [-3.71, -8.92, 44.32], [-10.95, -7.47, 41.22], [-3.72, -8.93, 39.67], [-10.95, -7.48, 38.13], [-3.73, -8.94, 35.06], [-10.95, -7.49, 33.53], [-3.7, -8.98, 31.98], [-5.52, -8.54, 53.55], [-6.63, -9.99, 52.01], [-5.52, -8.54, 50.47], [-6.63, -10.0, 47.41], [-5.52, -8.55, 45.87], [-6.63, -10.0, 44.32], [-5.53, -8.55, 41.22], [-6.64, -10.0, 39.67], [-5.53, -8.55, 38.13], [-6.65, -10.0, 35.06], [-5.54, -8.55, 33.52], [-6.67, -9.99, 31.95], [-8.44, -9.62, 53.55], [-5.38, -0.32, 52.01], [-8.44, -9.62, 50.47], [-5.38, -0.32, 47.41], [-8.44, -9.62, 45.87], [-5.38, -0.32, 44.32], [-8.45, -9.62, 41.22], [-5.39, -0.32, 39.67], [-8.45, -9.63, 38.13], [-5.4, -0.32, 35.11], [-8.48, -9.64, 33.53], [-5.4, -0.36, 32.01], [-5.1, -5.32, 53.55], [-6.21, -6.77, 52.01], [-5.1, -5.32, 50.47], [-6.21, -6.77, 47.41], [-5.1, -5.32, 45.87], [-6.21, -6.77, 44.32], [-5.11, -5.32, 41.22], [-6.22, -6.78, 39.67], [-5.11, -5.32, 38.13], [-6.21, -6.82, 35.13], [-5.12, -5.32, 33.61], [-6.22, -6.74, 32.05], [-8.02, -6.39, 53.55], [-9.14, -7.84, 52.01], [-8.02, -6.39, 50.47], [-9.13, -7.85, 47.41], [-8.02, -6.4, 45.87], [-9.13, -7.85, 44.32], [-8.03, -6.4, 41.22], [-9.14, -7.85, 39.67], [-8.03, -6.4, 38.13], [-9.17, -7.89, 35.11], [-8.03, -6.43, 33.61], [-9.14, -7.84, 32.02], [-7.6, -3.17, 53.55], [-8.72, -4.62, 52.01], [-7.61, -3.17, 50.47], [-8.72, -4.62, 47.41], [-7.6, -3.17, 45.87], [-8.72, -4.62, 44.32], [-7.61, -3.17, 41.22], [-8.73, -4.63, 39.67], [-7.61, -3.17, 38.13], [-8.74, -4.65, 35.17], [-7.63, -3.19, 33.64], [-8.69, -4.66, 32.11], [-2.18, -4.24, 53.55], [-3.29, -5.69, 52.01], [-2.18, -4.24, 50.47], [-3.29, -5.7, 47.41], [-2.18, -4.25, 45.87], [-3.29, -5.7, 44.32], [-2.19, -4.25, 41.22], [-3.3, -5.7, 39.67], [-2.19, -4.25, 38.13], [-3.29, -5.73, 35.11], [-2.19, -4.25, 33.6], [-3.31, -5.66, 32.02]], "relaxed_positions_A": [[-5.22, -5.78, 6.93], [-7.31, -3.66, 7.76], [-5.22, -8.7, 8.04], [-7.31, -0.39, 8.49], [-5.23, -5.8, 9.35], [-5.22, -1.18, 9.56], [-7.31, -7.18, 10.06], [-5.22, -3.53, 10.38], [-7.31, -9.63, 10.64], [-7.31, -4.86, 10.95], [-5.22, -10.36, 11.66], [-7.31, -1.91, 12.47], [-5.22, -7.28, 12.63], [-7.31, -4.96, 13.41], [-5.22, -10.29, 14.19], [-5.22, -4.18, 14.4], [-7.31, -8.93, 14.72], [-5.22, -1.82, 15.13], [-7.31, -6.57, 15.45], [-7.31, -0.47, 15.67], [-5.22, -5.8, 16.44], [-7.31, -3.47, 17.22], [-5.22, -8.85, 17.39], [-7.31, -0.42, 18.17], [-5.22, -5.84, 18.94], [-5.22, -1.2, 19.16], [-7.31, -7.2, 19.48], [-5.22, -3.55, 19.89], [-7.31, -9.55, 20.2], [-7.31, -4.91, 20.42], [-5.22, -10.33, 21.2], [-7.31, -1.91, 21.98], [-5.22, -7.28, 22.14], [-7.31, -4.96, 22.92], [-5.22, -10.29, 23.7], [-5.22, -4.18, 23.91], [-7.31, -8.93, 24.23], [-5.22, -1.82, 24.64], [-7.32, -6.61, 24.95], [-7.31, -0.51, 24.92], [-5.24, -5.84, 25.85], [-7.32, -3.46, 26.71], [-5.22, -8.92, 26.85], [-7.33, -0.35, 28.25], [-5.28, -6.0, 28.37], [-5.24, -1.37, 28.7], [-7.31, -7.34, 28.87], [-5.21, -3.71, 29.18], [-7.02, -9.55, 29.8], [-7.33, -4.94, 29.54], [-9.4, -5.78, 6.93], [-3.13, -3.66, 7.76], [-9.4, -8.7, 8.04], [-3.13, -0.39, 8.49], [-9.41, -5.8, 9.35], [-1.04, -1.18, 9.56], [-3.13, -7.18, 10.06], [-9.39, -3.53, 10.38], [-11.48, -9.63, 10.64], [-3.14, -4.86, 10.95], [-9.4, -10.36, 11.66], [-3.13, -1.91, 12.47], [-9.39, -7.28, 12.63], [-3.13, -4.96, 13.41], [-9.39, -10.29, 14.19], [-9.39, -4.18, 14.4], [-11.48, -8.93, 14.72], [-1.04, -1.82, 15.13], [-3.13, -6.57, 15.45], [-3.13, -0.47, 15.67], [-9.39, -5.8, 16.44], [-3.13, -3.47, 17.22], [-9.39, -8.85, 17.39], [-3.13, -0.42, 18.17], [-9.39, -5.84, 18.94], [-1.04, -1.2, 19.16], [-3.13, -7.2, 19.48], [-9.39, -3.55, 19.89], [-11.48, -9.55, 20.2], [-3.13, -4.91, 20.42], [-9.39, -10.33, 21.2], [-3.13, -1.91, 21.98], [-9.39, -7.28, 22.14], [-3.13, -4.96, 22.92], [-9.39, -10.29, 23.7], [-9.39, -4.18, 23.91], [-11.48, -8.93, 24.23], [-1.04, -1.82, 24.64], [-3.13, -6.59, 24.96], [-3.14, -0.48, 25.14], [-9.38, -5.85, 25.88], [-3.14, -3.54, 26.71], [-9.41, -8.93, 26.92], [-3.15, -0.44, 28.0], [-9.38, -5.96, 28.41], [-1.07, -1.35, 28.68], [-3.15, -7.22, 28.71], [-9.45, -3.68, 29.24], [-11.72, -9.28, 29.83], [-3.17, -5.02, 29.79], [-4.68, -2.07, 53.65], [-5.79, -3.52, 52.1], [-4.68, -2.07, 50.56], [-5.79, -3.52, 47.51], [-4.68, -2.07, 45.96], [-5.79, -3.52, 44.42], [-4.69, -2.07, 41.31], [-5.8, -3.52, 39.77], [-4.69, -2.07, 38.22], [-5.79, -3.56, 35.19], [-4.68, -2.11, 33.63], [-5.83, -3.56, 32.15], [-11.36, -10.67, 53.65], [-8.3, -1.37, 52.1], [-11.36, -10.67, 50.56], [-8.3, -1.37, 47.51], [-11.36, -10.67, 45.96], [-8.3, -1.37, 44.42], [-11.37, -10.67, 41.31], [-8.31, -1.37, 39.77], [-11.37, -10.68, 38.22], [-8.32, -1.39, 35.15], [-11.36, -10.74, 33.58], [-8.3, -1.45, 32.05], [-1.76, -0.99, 53.65], [-2.87, -2.44, 52.1], [-1.76, -0.99, 50.56], [-2.87, -2.45, 47.51], [-1.76, -1.0, 45.96], [-2.87, -2.45, 44.42], [-1.77, -1.0, 41.31], [-2.88, -2.45, 39.77], [-1.77, -1.0, 38.22], [-2.86, -2.48, 35.14], [-1.76, -1.04, 33.57], [-2.89, -2.5, 32.06], [-10.94, -7.44, 53.65], [-3.7, -8.89, 52.1], [-10.94, -7.44, 50.56], [-3.7, -8.9, 47.51], [-10.94, -7.45, 45.96], [-3.7, -8.9, 44.42], [-10.95, -7.45, 41.31], [-3.71, -8.9, 39.77], [-10.95, -7.45, 38.22], [-3.71, -8.94, 35.08], [-10.94, -7.49, 33.54], [-3.69, -8.99, 32.0], [-5.51, -8.52, 53.65], [-6.63, -9.97, 52.1], [-5.51, -8.52, 50.56], [-6.63, -9.97, 47.51], [-5.51, -8.52, 45.96], [-6.63, -9.97, 44.42], [-5.52, -8.52, 41.31], [-6.64, -9.98, 39.77], [-5.52, -8.52, 38.22], [-6.64, -10.0, 35.07], [-5.52, -8.56, 33.54], [-6.65, -10.0, 31.97], [-8.44, -9.59, 53.65], [-5.37, -0.29, 52.1], [-8.44, -9.59, 50.56], [-5.37, -0.3, 47.51], [-8.44, -9.6, 45.96], [-5.37, -0.3, 44.42], [-8.45, -9.6, 41.31], [-5.38, -0.3, 39.77], [-8.45, -9.6, 38.22], [-5.38, -0.32, 35.13], [-8.46, -9.64, 33.55], [-5.39, -0.38, 32.03], [-5.1, -5.29, 53.65], [-6.21, -6.74, 52.1], [-5.1, -5.29, 50.56], [-6.21, -6.75, 47.51], [-5.1, -5.3, 45.96], [-6.21, -6.75, 44.42], [-5.11, -5.3, 41.31], [-6.22, -6.75, 39.77], [-5.11, -5.3, 38.22], [-6.2, -6.82, 35.14], [-5.1, -5.33, 33.63], [-6.21, -6.75, 32.06], [-8.02, -6.37, 53.65], [-9.13, -7.82, 52.1], [-8.02, -6.37, 50.56], [-9.13, -7.82, 47.51], [-8.02, -6.37, 45.96], [-9.13, -7.82, 44.42], [-8.03, -6.37, 41.31], [-9.14, -7.83, 39.77], [-8.03, -6.37, 38.22], [-9.16, -7.89, 35.11], [-8.01, -6.43, 33.62], [-9.13, -7.85, 32.02], [-7.6, -3.14, 53.65], [-8.71, -4.59, 52.1], [-7.6, -3.14, 50.56], [-8.71, -4.6, 47.51], [-7.6, -3.15, 45.96], [-8.71, -4.6, 44.42], [-7.61, -3.15, 41.31], [-8.72, -4.6, 39.77], [-7.61, -3.15, 38.22], [-8.72, -4.67, 35.18], [-7.61, -3.19, 33.66], [-8.68, -4.66, 32.11], [-2.17, -4.22, 53.65], [-3.29, -5.67, 52.1], [-2.17, -4.22, 50.56], [-3.29, -5.67, 47.51], [-2.17, -4.22, 45.96], [-3.29, -5.67, 44.42], [-2.18, -4.22, 41.31], [-3.3, -5.67, 39.77], [-2.18, -4.22, 38.22], [-3.28, -5.73, 35.12], [-2.17, -4.26, 33.61], [-3.29, -5.65, 32.03]], "largest_force_eV_per_A": 0.027}, "notes_on_the_results": {"warnings": ["The joined cell has next to no gap in r²SCAN, so the offsets depend on how the states there are filled."]}, "run_times": ["structure search with the learned potential PET-MAD and D3 (220 atoms): 395 s on 16 vCPUs (AMD EPYC).", "r²SCAN+rVV10 potentials and edges of a bulk crystal in our DFT code, 2 runs (6 to 20 atoms): 5 to 10 s each on 16 vCPUs (AMD EPYC, Intel Xeon).", "HSE06 band edges of a bulk crystal in our DFT code (20 atoms): 23 s on 60 vCPUs (AMD EPYC).", "HSE06 band edges of a bulk crystal in our DFT code (6 atoms): 6 s on 16 vCPUs (AMD EPYC).", "r²SCAN+rVV10 relaxation of a slab in our DFT code, 7 runs (100 to 220 atoms): 30 to 1,926 s each on 16 vCPUs (AMD EPYC, Intel Xeon).", "r²SCAN+rVV10 single point of a slab in our DFT code, 7 runs (100 to 220 atoms): 42 to 828 s each on 16 vCPUs (Intel Xeon)."]}